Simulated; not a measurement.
{"material": "R-3m GeSb₂Te₄(0001) on I4/mmm Sr₄As₂O(101)", "family": "junctions of semiconductors and insulators", "design": {"substrate": "Sr4As2O", "film": "GeSb2Te4", "fit": 1}, "method": "One abrupt interface between two stoichiometric slabs in vacuum, at 0 K, with the film strained to the substrate. Indices are on the axes of each space group's standard setting. Each crystal was relaxed beforehand in r²SCAN+rVV10 in VASP. The learned potential PET-MAD ranked its faces and endings, and with D3 chose the arrangement, and but for magnetic metals and some other magnets set the film's thinning and inner displacements and each slab's far face, which DFT holds as they are. r²SCAN+rVV10 in our DFT code (PAW, 480 eV, dipole correction) relaxed up to 6 Å on each side of the interface, and the same atoms of each slab alone, for up to three pairs of endings. The values are those of the pair with the highest work of separation less the cost of its two cuts, which is the potential's less what the bare slabs gain in DFT. Band edges are those of the unstrained bulk crystals in HSE06, plus any spin–orbit shift, lined up by the atoms' potentials in each slab's middle, and followed to the interface along any field there. The spin–orbit shifts of GeSb₂Te₄ are HSE06's own, on that build. They're how far the whole zone's edges move, against the mean potential, when the coupling is turned on. The spin–orbit shifts of Sr₄As₂O are from r²SCAN in VASP.", "check_against_measurements": {"summary": "The valence offsets were compared with published measurements on 103 pairs, whatever face was measured, and the conduction offsets on 40, many of them derived from measured gaps. They were 0.91 and 0.93 eV off (root mean square). Half of the valence offsets were within 0.38 eV, but 19 missed by over 1 eV, and the worst by 3.9 eV. Sorted afterwards, those with a face that is said to be made neutral by a partly filled plane, or with a warning of a field, did no better than predicting no change, and those with a gap of over 6 eV were about 1.2 eV off. The work and the dipole are unchecked. About a fifth of the library was added after this comparison: most of its magnets, ordered alloys and semimetals, every crystal of over 24 atoms, and those with Pr, Nd or a noble gas.", "properties": {"valence offset": {"bar": "missed, with a mean error in a change of 0.92 eV, against a bar of 0.35 and 1.76 for predicting no change", "least_change_taken_as_resolved": "0.95 eV"}, "conduction offset": {"bar": "missed, with a mean error in a change of 0.70 eV, against a bar of 0.35 and 1.42 for predicting no change", "least_change_taken_as_resolved": "0.95 eV"}}}, "known_limit": "Our DFT code often warns that a k-mesh, which is shifted off Γ, lacks the crystal's symmetry. For 107 bulk crystals with that warning, the HSE06 gaps were within 0.1 eV of VASP's. Its effect on the slabs is untested.", "warnings": ["GeSb₂Te₄ is a small ordered cell, which stands for a crystal whose mixed atoms are usually disordered. Its gap and band edges may differ from a random one's by a few tenths of an eV.", "Nothing tests how far the two crystals would react in time, or whether this interface could be grown. Other faces, endings or oxygen contents can give very different values."], "caution": "Some of these results are doubtful; see the notes after them.", "substrate": {"formula": "Sr4As2O", "space_group": "I4/mmm", "lattice_lengths_A": [4.839, 4.839, 16.302], "face": "(101)", "cells_in_the_ending": 1, "outer_planes_before_relaxing": "Sr, As at 0.9 Å, Sr at 1.5 Å, As at 2.1 Å", "on_the_relaxed_bare_face": "each element's outermost atom lies at a depth of 0.0 Å for Sr, 0.7 Å for As and 3.2 Å for O", "hse06_gap_eV": 1.75, "r2scan_rvv10_gap_without_spin_orbit_coupling_eV": 1.52, "spin_orbit_coupling_included": true, "bare_ionisation_energy_eV": 3.02, "bare_electron_affinity_eV": 1.27}, "film": {"formula": "GeSb2Te4", "space_group": "R-3m", "lattice_lengths_A": [4.26, 4.26, 41.25], "face": "(0001)", "cells_in_the_ending": 1, "outer_planes_before_relaxing": "Te, Sb at 1.7 Å", "on_the_relaxed_bare_face": "each element's outermost atom lies at a depth of 0.0 Å for Te, 1.7 Å for Sb and 5.4 Å for Ge", "note": "The lattice lengths are the unstrained crystal's, and the bare levels the strained film's.", "hse06_gap_eV": 0.12, "r2scan_rvv10_gap_without_spin_orbit_coupling_eV": 0.31, "spin_orbit_coupling_included": true, "bare_ionisation_energy_eV": 4.52, "bare_electron_affinity_eV": 4.4}, "fit": "8 cells of GeSb₂Te₄(0001) on 3 of Sr₄As₂O(101), with [4-510] along [1-3-1], in 123.4 Å² and 217 atoms; the film is strained by −0.2% and −1.6% in the plane and +1.1% along its normal", "values": {"valence_offset_eV": 0.19, "conduction_offset_eV": -1.43, "work_of_separation_J_per_m2": 0.61, "shortest_distance_across_A": 2.65, "interface_dipole_eV": 1.7, "alignment": "straddling (type I), with the lower conduction edge in GeSb₂Te₄ and the higher valence edge in GeSb₂Te₄"}, "standard_errors": {}, "definitions": {"valence_offset_eV": "The film's valence edge less the substrate's.", "conduction_offset_eV": "The film's conduction edge less the substrate's.", "work_of_separation_J_per_m2": "The energy to part the interface into two relaxed slabs, with the film still strained.", "shortest_distance_across_A": "The shortest distance between an atom of the substrate and one of the film.", "interface_dipole_eV": "How far joining raises the film's levels against the substrate's, from where a common vacuum level puts them."}, "search": ["the learned potential PET-MAD, with D3's dispersion, relaxed 32 placings of 2 pairs of endings, and has a work of separation of 0.72 J/m² for this one", "Sr₄As₂O ends, before relaxing and in one cell of its face, in Sr, As at 0.9 Å, Sr at 1.5 Å, As at 2.1 Å", "GeSb₂Te₄ ends, before relaxing and in one cell of its face, in Te, Sb at 1.7 Å"], "other_endings": null, "bonding": "shortest distance across 2.65 Å (Te–As, the film's atom first); contacts within 1.17 times their covalent radii and 0.7 Å of both atoms' shortest: Te–As 0.8 per nm² at 2.65 Å, Te–Sr 8.1 per nm² at 3.16–3.72 Å", "structure": {"cell_A": [[-7.258, -8.503, 0.0], [7.258, -8.503, 0.0], [0.0, 0.0, 64.0]], "symbols": "Sr O Sr As Sr As Sr Sr O Sr As Sr As Sr Sr O Sr As Sr As Sr Sr O Sr As Sr As Sr Sr O Sr As Sr As Sr Sr O Sr As Sr As Sr Sr O Sr As Sr As Sr Sr O Sr As Sr As Sr Sr O Sr As Sr As Sr Sr O Sr As Sr As Sr Sr O Sr As Sr As Sr Sr O Sr As Sr As Sr Sr O Sr As Sr As Sr Sr O Sr As Sr As Sr Sr O Sr As Sr As Sr Te Sb Te Ge Te Sb Te Te Sb Te Ge Te Sb Te Te Sb Te Ge Te Sb Te Te Sb Te Ge Te Sb Te Te Sb Te Ge Te Sb Te Te Sb Te Ge Te Sb Te Te Sb Te Ge Te Sb Te Te Sb Te Ge Te Sb Te Te Sb Te Ge Te Sb Te Te Sb Te Ge Te Sb Te Te Sb Te Ge Te Sb Te Te Sb Te Ge Te Sb Te Te Sb Te Ge Te Sb Te Te Sb Te Ge Te Sb Te Te Sb Te Ge Te Sb Te Te Sb Te Ge Te Sb Te", "substrate_atoms": 105, "positions_from_the_learned_potential_A": [[-0.01, -1.81, 7.37], [4.83, -9.69, 7.55], [-0.01, -7.55, 8.63], [-0.0, -4.47, 9.26], [4.84, -11.0, 9.63], [-0.0, -0.18, 10.35], [-2.42, -5.68, 11.3], [-0.0, -2.94, 12.05], [-2.42, -2.91, 12.06], [4.84, -8.79, 12.84], [0.0, -5.81, 13.72], [-2.42, -3.68, 14.35], [-0.0, -1.56, 14.98], [-2.42, -7.08, 15.87], [-0.0, -4.37, 16.67], [-2.42, -4.37, 16.67], [4.84, -10.17, 17.48], [-0.0, -7.18, 18.36], [-2.42, -5.06, 18.99], [0.0, -2.94, 19.62], [-2.42, -8.46, 20.51], [0.0, -5.75, 21.31], [-2.42, -5.75, 21.31], [-2.42, -3.04, 22.12], [4.84, -8.56, 23.0], [-2.42, -6.44, 23.63], [-0.01, -4.23, 24.13], [-0.01, -1.22, 25.3], [0.0, -7.14, 25.94], [-2.42, -7.22, 25.95], [-2.42, -4.28, 26.56], [4.83, -9.81, 27.64], [-2.42, -7.39, 28.5], [-0.04, -5.4, 28.39], [-0.03, -2.62, 29.38], [-2.42, -10.31, 7.37], [-4.84, -9.69, 7.55], [4.83, -7.55, 8.63], [-2.42, -12.97, 9.26], [-4.84, -11.0, 9.63], [-2.42, -8.69, 10.35], [2.42, -5.68, 11.3], [-2.42, -11.44, 12.05], [2.42, -2.91, 12.06], [-4.84, -8.79, 12.84], [4.84, -5.81, 13.72], [2.42, -3.68, 14.35], [-2.42, -10.06, 14.98], [2.42, -7.08, 15.87], [-2.42, -12.87, 16.67], [2.42, -4.37, 16.67], [-4.84, -10.17, 17.48], [4.84, -7.18, 18.36], [2.42, -5.06, 18.99], [-2.42, -11.44, 19.62], [2.42, -8.46, 20.51], [4.84, -5.75, 21.31], [2.42, -5.75, 21.31], [2.42, -3.04, 22.12], [-4.84, -8.56, 23.0], [2.42, -6.44, 23.63], [-2.42, -12.75, 24.13], [-2.42, -9.73, 25.19], [4.84, -7.13, 25.99], [2.42, -7.13, 25.99], [2.37, -4.35, 26.54], [-4.87, -9.84, 27.57], [2.39, -7.37, 28.66], [-2.42, -13.89, 28.43], [-2.4, -11.06, 29.02], [2.41, -10.31, 7.37], [-0.0, -9.69, 7.55], [-4.84, -7.55, 8.63], [2.42, -12.97, 9.26], [-0.0, -11.0, 9.63], [2.42, -8.69, 10.35], [0.0, -14.18, 11.3], [2.42, -11.44, 12.05], [0.0, -11.41, 12.06], [-0.0, -8.79, 12.84], [-4.84, -5.81, 13.72], [-0.0, -12.19, 14.35], [2.42, -10.06, 14.98], [0.0, -15.58, 15.87], [2.42, -12.87, 16.67], [0.0, -12.87, 16.67], [-0.0, -10.17, 17.48], [-4.84, -7.18, 18.36], [0.0, -13.56, 18.99], [2.42, -11.44, 19.62], [0.0, -16.96, 20.51], [-4.84, -5.75, 21.31], [0.0, -14.25, 21.31], [-0.0, -11.54, 22.12], [0.0, -8.56, 23.0], [0.0, -14.94, 23.63], [2.42, -12.74, 24.13], [2.43, -9.72, 25.29], [-4.84, -7.14, 25.95], [0.0, -15.64, 25.99], [0.04, -12.85, 26.53], [0.04, -9.84, 27.55], [0.04, -15.87, 28.64], [2.45, -13.88, 28.39], [2.41, -11.11, 29.37], [2.2, -6.86, 56.63], [4.64, -6.85, 54.92], [3.44, -8.98, 52.89], [2.24, -6.86, 51.22], [4.67, -6.86, 49.51], [3.46, -4.73, 47.49], [2.26, -6.86, 45.77], [4.64, -6.86, 42.77], [3.44, -8.98, 41.06], [2.23, -6.86, 39.03], [4.66, -6.86, 37.32], [3.44, -4.72, 35.62], [2.36, -6.92, 33.6], [4.73, -6.88, 31.76], [-1.43, -4.73, 56.63], [1.01, -4.73, 54.92], [-0.19, -6.86, 52.89], [-1.39, -4.73, 51.22], [1.04, -4.73, 49.51], [-0.17, -2.6, 47.49], [-1.37, -4.73, 45.77], [1.01, -4.73, 42.77], [-0.19, -6.86, 41.06], [-1.4, -4.73, 39.03], [1.03, -4.73, 37.32], [-0.2, -2.62, 35.67], [-1.28, -4.73, 33.62], [1.13, -4.7, 31.84], [-1.43, -13.24, 56.63], [1.01, -13.23, 54.92], [-0.19, -15.36, 52.89], [-1.39, -13.23, 51.22], [1.04, -13.23, 49.51], [-0.17, -11.1, 47.49], [-1.37, -13.23, 45.77], [1.01, -13.23, 42.77], [-0.19, -15.36, 41.06], [-1.4, -13.23, 39.03], [1.03, -13.23, 37.32], [-0.15, -11.14, 35.6], [-1.3, -13.29, 33.64], [1.01, -13.24, 31.8], [2.2, -2.61, 56.63], [-2.62, -11.11, 54.92], [3.44, -4.73, 52.89], [-5.02, -11.11, 51.22], [-2.59, -11.11, 49.51], [-3.8, -8.98, 47.49], [-5.0, -11.11, 45.77], [-2.61, -11.11, 42.77], [3.44, -4.73, 41.06], [-5.02, -11.11, 39.03], [-2.6, -11.11, 37.32], [-3.76, -8.93, 35.6], [2.18, -2.7, 33.71], [-2.58, -11.1, 32.16], [5.83, -8.98, 56.63], [-6.25, -8.98, 54.92], [-0.19, -2.6, 52.89], [5.87, -8.98, 51.22], [-6.22, -8.98, 49.51], [-0.17, -15.36, 47.49], [5.89, -8.98, 45.77], [-6.24, -8.98, 42.77], [-0.19, -2.61, 41.06], [5.86, -8.98, 39.03], [-6.23, -8.98, 37.32], [-0.16, -15.39, 35.64], [5.89, -8.91, 33.56], [-6.22, -8.95, 31.81], [-1.43, -8.98, 56.63], [1.01, -8.98, 54.92], [-0.19, -11.11, 52.89], [-1.39, -8.98, 51.22], [1.04, -8.98, 49.51], [-0.17, -6.85, 47.49], [-1.37, -8.98, 45.77], [1.01, -8.98, 42.77], [-0.19, -11.11, 41.06], [-1.4, -8.98, 39.03], [1.03, -8.98, 37.32], [-0.12, -6.83, 35.65], [-1.38, -8.91, 33.71], [1.09, -8.95, 31.78], [-5.06, -6.86, 56.63], [-2.62, -6.85, 54.92], [-3.82, -8.98, 52.89], [-5.02, -6.86, 51.22], [-2.59, -6.86, 49.51], [-3.8, -4.73, 47.49], [-5.0, -6.86, 45.77], [-2.61, -6.86, 42.77], [-3.82, -8.98, 41.06], [-5.02, -6.86, 39.03], [-2.6, -6.86, 37.32], [-3.8, -4.73, 35.57], [-4.98, -6.82, 33.6], [-2.56, -6.87, 31.91], [2.2, -11.11, 56.63], [4.64, -11.11, 54.92], [-3.82, -4.73, 52.89], [2.24, -11.11, 51.22], [4.67, -11.11, 49.51], [3.46, -8.98, 47.49], [2.26, -11.11, 45.77], [4.64, -11.11, 42.77], [-3.82, -4.73, 41.06], [2.23, -11.11, 39.03], [4.66, -11.11, 37.32], [3.45, -8.98, 35.6], [2.21, -11.13, 33.63], [4.75, -11.13, 31.88]], "relaxed_positions_A": [[-0.01, -1.81, 7.37], [4.83, -9.69, 7.55], [-0.01, -7.55, 8.63], [-0.0, -4.47, 9.26], [4.84, -11.0, 9.63], [-0.0, -0.18, 10.35], [-2.42, -5.68, 11.3], [-0.0, -2.94, 12.05], [-2.42, -2.91, 12.06], [4.84, -8.79, 12.84], [0.0, -5.81, 13.72], [-2.42, -3.68, 14.35], [0.0, -1.56, 14.98], [-2.42, -7.08, 15.87], [0.0, -4.37, 16.67], [-2.42, -4.37, 16.67], [4.84, -10.17, 17.48], [0.0, -7.18, 18.36], [-2.42, -5.06, 18.99], [0.0, -2.94, 19.62], [-2.42, -8.46, 20.51], [0.0, -5.75, 21.31], [-2.42, -5.75, 21.31], [-2.42, -3.04, 22.12], [4.84, -8.56, 23.0], [-2.42, -6.44, 23.63], [-0.01, -4.27, 24.19], [-0.01, -1.25, 25.2], [-0.01, -7.17, 25.94], [-2.42, -7.12, 26.01], [-2.42, -4.35, 26.56], [4.83, -9.84, 27.6], [-2.42, -7.43, 28.5], [-0.01, -5.46, 28.5], [-0.07, -2.61, 29.32], [-2.42, -10.31, 7.37], [-4.84, -9.69, 7.55], [4.83, -7.55, 8.63], [-2.42, -12.97, 9.26], [-4.84, -11.0, 9.63], [-2.42, -8.69, 10.35], [2.42, -5.68, 11.3], [-2.42, -11.44, 12.05], [2.42, -2.91, 12.06], [-4.84, -8.79, 12.84], [4.84, -5.81, 13.72], [2.42, -3.68, 14.35], [-2.42, -10.06, 14.98], [2.42, -7.08, 15.87], [-2.42, -12.87, 16.67], [2.42, -4.37, 16.67], [-4.84, -10.17, 17.48], [4.84, -7.18, 18.36], [2.42, -5.06, 18.99], [-2.42, -11.44, 19.62], [2.42, -8.46, 20.51], [4.84, -5.75, 21.31], [2.42, -5.75, 21.31], [2.42, -3.04, 22.12], [-4.84, -8.56, 23.0], [2.42, -6.44, 23.63], [-2.42, -12.79, 24.27], [-2.43, -9.75, 25.14], [4.84, -7.18, 25.96], [2.41, -7.09, 26.04], [2.29, -4.39, 26.52], [-4.88, -9.88, 27.56], [2.32, -7.52, 28.53], [-2.43, -13.98, 28.51], [-2.42, -11.06, 28.97], [2.41, -10.31, 7.37], [-0.0, -9.69, 7.55], [-4.84, -7.55, 8.63], [2.42, -12.97, 9.26], [-0.0, -11.0, 9.63], [2.42, -8.69, 10.35], [0.0, -14.18, 11.3], [2.42, -11.44, 12.05], [0.0, -11.41, 12.06], [0.0, -8.79, 12.84], [-4.84, -5.81, 13.72], [0.0, -12.19, 14.35], [2.42, -10.06, 14.98], [0.0, -15.58, 15.87], [2.42, -12.87, 16.67], [0.0, -12.87, 16.67], [0.0, -10.17, 17.48], [-4.84, -7.18, 18.36], [0.0, -13.56, 18.99], [2.42, -11.44, 19.62], [0.0, -16.96, 20.51], [-4.84, -5.75, 21.31], [0.0, -14.25, 21.31], [0.0, -11.54, 22.12], [0.0, -8.56, 23.0], [0.0, -14.94, 23.63], [2.42, -12.77, 24.18], [2.43, -9.75, 25.19], [-4.83, -7.16, 25.95], [0.0, -15.58, 26.04], [0.12, -12.89, 26.51], [0.04, -9.88, 27.55], [0.09, -16.02, 28.55], [2.43, -13.95, 28.51], [2.46, -11.11, 29.29], [2.2, -6.85, 56.54], [4.63, -6.85, 54.83], [3.43, -8.98, 52.8], [2.24, -6.85, 51.13], [4.66, -6.85, 49.42], [3.46, -4.72, 47.39], [2.25, -6.85, 45.68], [4.64, -6.85, 42.68], [3.43, -8.98, 40.97], [2.23, -6.85, 38.94], [4.65, -6.85, 37.23], [3.46, -4.71, 35.56], [2.76, -7.04, 33.3], [4.8, -6.5, 30.95], [-1.43, -4.73, 56.54], [1.0, -4.72, 54.83], [-0.2, -6.85, 52.8], [-1.39, -4.72, 51.13], [1.04, -4.73, 49.42], [-0.17, -2.6, 47.39], [-1.38, -4.73, 45.68], [1.01, -4.73, 42.68], [-0.19, -6.85, 40.97], [-1.4, -4.73, 38.94], [1.03, -4.72, 37.23], [-0.2, -2.58, 35.58], [-1.2, -4.72, 33.52], [1.05, -4.78, 31.62], [-1.43, -13.23, 56.54], [1.0, -13.22, 54.83], [-0.2, -15.35, 52.8], [-1.39, -13.23, 51.13], [1.04, -13.23, 49.42], [-0.17, -11.1, 47.39], [-1.38, -13.23, 45.68], [1.01, -13.23, 42.68], [-0.19, -15.35, 40.97], [-1.4, -13.23, 38.94], [1.03, -13.23, 37.23], [-0.18, -11.16, 35.5], [-1.31, -13.29, 33.36], [1.12, -13.28, 31.6], [2.2, -2.6, 56.54], [-2.63, -11.1, 54.83], [3.43, -4.72, 52.8], [-5.02, -11.1, 51.13], [-2.59, -11.1, 49.42], [-3.8, -8.97, 47.39], [-5.0, -11.1, 45.68], [-2.62, -11.1, 42.68], [3.43, -4.73, 40.97], [-5.03, -11.1, 38.94], [-2.6, -11.1, 37.23], [-3.78, -8.94, 35.52], [2.1, -2.78, 33.61], [-2.6, -11.01, 32.12], [5.83, -8.98, 56.54], [-6.25, -8.97, 54.83], [-0.2, -2.6, 52.8], [5.86, -8.98, 51.13], [-6.22, -8.98, 49.42], [-0.17, -15.35, 47.39], [5.88, -8.98, 45.68], [-6.25, -8.98, 42.68], [-0.19, -2.6, 40.97], [5.86, -8.98, 38.94], [-6.23, -8.98, 37.23], [-0.18, -15.37, 35.56], [5.69, -8.77, 33.45], [-6.27, -8.96, 31.84], [-1.43, -8.98, 56.54], [1.0, -8.97, 54.83], [-0.2, -11.1, 52.8], [-1.39, -8.98, 51.13], [1.04, -8.98, 49.42], [-0.17, -6.85, 47.39], [-1.38, -8.98, 45.68], [1.01, -8.98, 42.68], [-0.19, -11.1, 40.97], [-1.4, -8.98, 38.94], [1.03, -8.98, 37.23], [-0.11, -6.81, 35.58], [-1.35, -8.86, 33.71], [1.18, -8.96, 31.76], [-5.06, -6.85, 56.54], [-2.63, -6.85, 54.83], [-3.83, -8.98, 52.8], [-5.02, -6.85, 51.13], [-2.59, -6.85, 49.42], [-3.8, -4.72, 47.39], [-5.0, -6.85, 45.68], [-2.62, -6.85, 42.68], [-3.82, -8.98, 40.97], [-5.03, -6.85, 38.94], [-2.6, -6.85, 37.23], [-3.79, -4.73, 35.52], [-5.0, -6.85, 33.53], [-2.55, -6.85, 31.87], [2.2, -11.1, 56.54], [4.63, -11.1, 54.83], [-3.83, -4.72, 52.8], [2.24, -11.1, 51.13], [4.66, -11.1, 49.42], [3.46, -8.97, 47.39], [2.25, -11.1, 45.68], [4.64, -11.1, 42.68], [-3.82, -4.73, 40.97], [2.23, -11.1, 38.94], [4.65, -11.1, 37.23], [3.42, -9.01, 35.53], [2.21, -11.2, 33.55], [4.74, -11.08, 31.87]], "largest_force_eV_per_A": 0.062}, "notes_on_the_results": {"warnings": ["Alone, the slab of Sr₄As₂O carries a field, by which its bare levels were moved 0.12 eV.", "Spin–orbit coupling may close or invert GeSb₂Te₄'s gap, so its edges may be out by a few tenths of an eV.", "The comparison with measurements had no search of the whole zone, and took every spin–orbit shift from r²SCAN, so it doesn't test how the edges of GeSb₂Te₄ are found here."], "why_null": "Values of other_endings that aren't known to be sound are left out."}, "run_times": ["structure search with the learned potential PET-MAD and D3 (217 atoms): 268 s on 16 vCPUs (AMD EPYC).", "r²SCAN+rVV10 potentials and edges of a bulk crystal in our DFT code, 2 runs (7 atoms): 9 to 18 s each on 16 vCPUs (Intel Xeon).", "HSE06 band edges of a bulk crystal in our DFT code, 2 runs (7 atoms): 8 to 31 s each on 16 vCPUs (AMD EPYC).", "r²SCAN+rVV10 relaxation of a slab in our DFT code (217 atoms): 2,395 s on 60 vCPUs (Intel Xeon).", "r²SCAN+rVV10 single point of a slab in our DFT code, 5 runs (105 to 217 atoms): 51 to 1,270 s each on 16 vCPUs (Intel Xeon).", "r²SCAN+rVV10 relaxation of a slab in our DFT code, 4 runs (105 to 217 atoms): 100 to 4,869 s each on 16 vCPUs (Intel Xeon).", "r²SCAN+rVV10 relaxation of a slab in our DFT code, with no result as it stopped with an error, 2 runs: 1,287 to 1,370 s each on 16 vCPUs (Intel Xeon).", "HSE06 band edges of Sr₄As₂O, at listed points and over the zone, in our DFT code (7 atoms): 14 s on 16 vCPUs (AMD EPYC).", "HSE06 band edges of GeSb₂Te₄, at listed points and over the zone, in our DFT code (7 atoms): 35 s on 16 vCPUs (Intel Xeon).", "HSE06 band edges of GeSb₂Te₄ over the zone, without and with spin–orbit coupling, each started from r²SCAN, in our DFT code (7 atoms): 131 s on 16 vCPUs (Intel Xeon)."]}